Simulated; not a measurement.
{"series": "Adsorption of the hydrides of C, N, O and F on a free monolayer of h-BN, beyond DFT", "what_changes": "the element", "about": "These values are gathered from the members' own records, and the series may have further members that aren't given here. A pair of members is compared in the methods that have both. The methods disagree on it if two put it in opposite orders, each by more than any stated margin, and it's otherwise too close to tell if one is within that margin. Signs are counted likewise. A percentage is null where the mean size is within the margin. Agreement between methods doesn't show that they're right.", "quantities": [{"quantity": "adsorption energy, in eV", "methods_and_checks": ["Plane-wave PAW DFT, with one adsorbate in a periodic slab's cell. A learned potential proposed the poses, r²SCAN+rVV10 relaxed the best, and the other functionals took its lowest structure, which they relaxed again on metals and left as it was elsewhere, so another form may be lower in them. Each value is for the lowest structure found in which the adsorbate stays whole, counted from the clean slab and the free adsorbate, and is negative for binding. A member that reacted in every start, or in effect in its lowest structure, is missing. Reactions weren't searched for and no barrier was calculated, so a member with no remark on a lower product may be only metastable too. Members can also differ in their cell, as each one's coverage shows, and unlike surfaces in their slab's thickness and in how fully they're ended. The methods beyond DFT are single points on r²SCAN+rVV10's structures. The RPA takes the whole slab and PBEsol's orbitals, and rSE adds renormalised single excitations. A CCSD(T)-corrected value is RPA+rSE's on the slab, or failing that r²SCAN+rVV10's, plus CCSD(T)'s difference from it on a capped cluster."], "members": [{"member": "NH3", "note": "0.7 per nm²; no bond to the surface; in r²SCAN+rVV10 its class is unchecked against measurements; in CCSD(T) its class is unchecked against measurements", "CCSD(T)-corrected": -0.12, "RPA+rSE": -0.13, "RPA": -0.1, "r²SCAN+rVV10": -0.15, "rev-vdW-DF2": -0.13, "RPBE-D3": -0.13, "HSE06-D3": -0.13, "ωB97M-V": -0.15}, {"member": "H2O", "note": "0.7 per nm²; hydrogen-bonded; in r²SCAN+rVV10 its class is unchecked against measurements; in CCSD(T) its class is unchecked against measurements", "CCSD(T)-corrected": -0.11, "RPA+rSE": -0.12, "RPA": -0.09, "r²SCAN+rVV10": -0.15, "rev-vdW-DF2": -0.13, "RPBE-D3": -0.14, "HSE06-D3": -0.13, "ωB97M-V": -0.14}, {"member": "HF", "note": "0.7 per nm²; hydrogen-bonded; in r²SCAN+rVV10 its class is unchecked against measurements; in CCSD(T) its class is unchecked against measurements", "CCSD(T)-corrected": -0.15, "RPA+rSE": -0.18, "RPA": -0.12, "r²SCAN+rVV10": -0.22, "rev-vdW-DF2": -0.2, "RPBE-D3": -0.21, "HSE06-D3": -0.19, "ωB97M-V": -0.19}], "agreement": {"margin": 0.05, "all methods": {"on_each_member's_sign": {"agree": 3, "disagree": 0}, "on_each_pair's_order": {"agree": 0, "disagree": 0, "too_close_to_tell": 3}}, "RPA+rSE against CCSD(T)-corrected": {"on_each_member's_sign": {"agree": 3, "disagree": 0}, "on_each_pair's_order": {"agree": 0, "disagree": 0, "too_close_to_tell": 3}, "mean_difference": -0.0167, "mean_absolute_difference_as_percent_of_the_mean_size": 13.2, "mean_absolute_difference_in_changes_between_members_as_percent_of_their_mean_size": null}, "RPA against CCSD(T)-corrected": {"on_each_member's_sign": {"agree": 3, "disagree": 0}, "on_each_pair's_order": {"agree": 0, "disagree": 0, "too_close_to_tell": 3}, "mean_difference": 0.0233, "mean_absolute_difference_as_percent_of_the_mean_size": 18.4, "mean_absolute_difference_in_changes_between_members_as_percent_of_their_mean_size": null}, "r²SCAN+rVV10 against CCSD(T)-corrected": {"on_each_member's_sign": {"agree": 3, "disagree": 0}, "on_each_pair's_order": {"agree": 0, "disagree": 0, "too_close_to_tell": 3}, "mean_difference": -0.0467, "mean_absolute_difference_as_percent_of_the_mean_size": 36.8, "mean_absolute_difference_in_changes_between_members_as_percent_of_their_mean_size": null}, "rev-vdW-DF2 against CCSD(T)-corrected": {"on_each_member's_sign": {"agree": 3, "disagree": 0}, "on_each_pair's_order": {"agree": 0, "disagree": 0, "too_close_to_tell": 3}, "mean_difference": -0.0267, "mean_absolute_difference_as_percent_of_the_mean_size": 21.1, "mean_absolute_difference_in_changes_between_members_as_percent_of_their_mean_size": null}, "RPBE-D3 against CCSD(T)-corrected": {"on_each_member's_sign": {"agree": 3, "disagree": 0}, "on_each_pair's_order": {"agree": 0, "disagree": 0, "too_close_to_tell": 3}, "mean_difference": -0.0333, "mean_absolute_difference_as_percent_of_the_mean_size": 26.3, "mean_absolute_difference_in_changes_between_members_as_percent_of_their_mean_size": null}, "HSE06-D3 against CCSD(T)-corrected": {"on_each_member's_sign": {"agree": 3, "disagree": 0}, "on_each_pair's_order": {"agree": 0, "disagree": 0, "too_close_to_tell": 3}, "mean_difference": -0.0233, "mean_absolute_difference_as_percent_of_the_mean_size": 18.4, "mean_absolute_difference_in_changes_between_members_as_percent_of_their_mean_size": null}, "ωB97M-V against CCSD(T)-corrected": {"on_each_member's_sign": {"agree": 3, "disagree": 0}, "on_each_pair's_order": {"agree": 0, "disagree": 0, "too_close_to_tell": 3}, "mean_difference": -0.0333, "mean_absolute_difference_as_percent_of_the_mean_size": 26.3, "mean_absolute_difference_in_changes_between_members_as_percent_of_their_mean_size": null}}}]}